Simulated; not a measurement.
{"material": "R-3m CdCN₂(01-12) on P6₃mc CdS(10-10)", "family": "junctions of semiconductors and insulators", "design": {"substrate": "CdS", "film": "CdCN2", "fit": 1}, "method": "One abrupt interface between two stoichiometric slabs in vacuum, at 0 K, with the film strained to the substrate. Indices are on the axes of each space group's standard setting. Each crystal was relaxed beforehand in r²SCAN+rVV10 in VASP. The learned potential PET-MAD ranked its faces and endings, and with D3 chose the arrangement, and but for magnetic metals and some other magnets set the film's thinning and inner displacements and each slab's far face, which DFT holds as they are. r²SCAN+rVV10 in our DFT code (PAW, 480 eV, dipole correction) relaxed up to 6 Å on each side of the interface, and the same atoms of each slab alone, for up to three pairs of endings. The values are those of the pair with the highest work of separation less the cost of its two cuts, which is the potential's less what the bare slabs gain in DFT. Band edges are those of the unstrained bulk crystals in HSE06, plus any spin–orbit shift from r²SCAN in VASP, lined up by the atoms' potentials in each slab's middle, and followed to the interface along any field there.", "check_against_measurements": {"summary": "The valence offsets were compared with published measurements on 103 pairs, whatever face was measured, and the conduction offsets on 40, many of them derived from measured gaps. They were 0.91 and 0.93 eV off (root mean square). Half of the valence offsets were within 0.38 eV, but 19 missed by over 1 eV, and the worst by 3.9 eV. Sorted afterwards, those with a face that is said to be made neutral by a partly filled plane, or with a warning of a field, did no better than predicting no change, and those with a gap of over 6 eV were about 1.2 eV off. The work and the dipole are unchecked. About a fifth of the library was added after this comparison: most of its magnets, ordered alloys and semimetals, every crystal of over 24 atoms, and those with Pr, Nd or a noble gas.", "properties": {"valence offset": {"bar": "missed, with a mean error in a change of 0.92 eV, against a bar of 0.35 and 1.76 for predicting no change", "least_change_taken_as_resolved": "0.95 eV"}, "conduction offset": {"bar": "missed, with a mean error in a change of 0.70 eV, against a bar of 0.35 and 1.42 for predicting no change", "least_change_taken_as_resolved": "0.95 eV"}}}, "known_limit": "Our DFT code often warns that a k-mesh, which is shifted off Γ, lacks the crystal's symmetry. For 107 bulk crystals with that warning, the HSE06 gaps were within 0.1 eV of VASP's. Its effect on the slabs is untested.", "warnings": ["Nothing tests how far the two crystals would react in time, or whether this interface could be grown. Other faces, endings or oxygen contents can give very different values."], "substrate": {"formula": "CdS", "space_group": "P6_3mc", "lattice_lengths_A": [4.149, 4.149, 6.761], "face": "(10-10)", "cells_in_the_ending": 1, "outer_planes_before_relaxing": "CdS, CdS at 1.2 Å", "on_the_relaxed_bare_face": "each element's outermost atom lies at a depth of 0.0 Å for S and 0.8 Å for Cd", "hse06_gap_eV": 2.19, "r2scan_rvv10_gap_without_spin_orbit_coupling_eV": 1.59, "spin_orbit_coupling_included": true, "bare_ionisation_energy_eV": 6.74, "bare_electron_affinity_eV": 4.55}, "film": {"formula": "CdCN2", "space_group": "R-3m", "lattice_lengths_A": [3.533, 3.533, 14.586], "face": "(01-12)", "cells_in_the_ending": 1, "outer_planes_before_relaxing": "N, CdC at 0.5 Å, N at 1.0 Å, N at 2.8 Å", "on_the_relaxed_bare_face": "each element's outermost atom lies at a depth of 0.0 Å for N, 0.3 Å for C and 0.4 Å for Cd", "note": "The lattice lengths are the unstrained crystal's, and the bare levels the strained film's.", "hse06_gap_eV": 3.6, "r2scan_rvv10_gap_without_spin_orbit_coupling_eV": 2.73, "spin_orbit_coupling_included": true, "bare_ionisation_energy_eV": 5.66, "bare_electron_affinity_eV": 2.06}, "fit": "6 cells of CdCN₂(01-12) on 4 of CdS(10-10), with [2-1-10] along [0001], in 112.2 Å² and 264 atoms; the film is strained by +4.9% and −4.3% in the plane and −1.1% along its normal", "values": {"valence_offset_eV": 0.25, "conduction_offset_eV": 1.66, "work_of_separation_J_per_m2": 0.49, "shortest_distance_across_A": 2.38, "interface_dipole_eV": -0.83, "alignment": "staggered (type II), with the lower conduction edge in CdS and the higher valence edge in CdCN₂"}, "standard_errors": {}, "definitions": {"valence_offset_eV": "The film's valence edge less the substrate's.", "conduction_offset_eV": "The film's conduction edge less the substrate's.", "work_of_separation_J_per_m2": "The energy to part the interface into two relaxed slabs, with the film still strained.", "shortest_distance_across_A": "The shortest distance between an atom of the substrate and one of the film.", "interface_dipole_eV": "How far joining raises the film's levels against the substrate's, from where a common vacuum level puts them."}, "search": ["the learned potential PET-MAD, with D3's dispersion, relaxed 32 placings, and has a work of separation of 0.43 J/m² for this one", "CdS ends, before relaxing and in one cell of its face, in CdS, CdS at 1.2 Å", "CdCN₂ ends, before relaxing and in one cell of its face, in N, CdC at 0.5 Å, N at 1.0 Å, N at 2.8 Å"], "other_endings": [], "bonding": "shortest distance across 2.38 Å (N–Cd, the film's atom first); contacts within 1.17 times their covalent radii and 0.7 Å of both atoms' shortest: N–Cd 2.7 per nm² at 2.38–2.51 Å, Cd–S 1.8 per nm² at 2.67–2.71 Å", "structure": {"cell_A": [[0.0, 6.761, 0.0], [-16.597, 0.0, 0.0], [0.0, 0.0, 53.76]], "symbols": "Cd S Cd S Cd S Cd S Cd S Cd S Cd S Cd S Cd S Cd S Cd S Cd S Cd S Cd S Cd S Cd S Cd S Cd S Cd S Cd S Cd S Cd S Cd S Cd S Cd S Cd S Cd S Cd S Cd S Cd S Cd S Cd S Cd S Cd S Cd S Cd S Cd S Cd S Cd S Cd S Cd S Cd S Cd S Cd S Cd S Cd S Cd S Cd S N Cd C N N Cd C N N Cd C N N Cd C N N Cd C N N Cd C N N Cd C N N Cd C N N Cd C N N Cd C N N Cd C N N Cd C N N Cd C N N Cd C N N Cd C N N Cd C N N Cd C N N Cd C N N Cd C N N Cd C N N Cd C N N Cd C N N Cd C N N Cd C N N Cd C N N Cd C N N Cd C N N Cd C N N Cd C N N Cd C N N Cd C N N Cd C N N Cd C N N Cd C N N Cd C N N Cd C N N Cd C N N Cd C N N Cd C N N Cd C N N Cd C N N Cd C N", "substrate_atoms": 96, "positions_from_the_learned_potential_A": [[-10.37, 6.3, 8.19], [-10.37, 4.02, 7.44], [-12.45, 3.36, 8.68], [-12.45, 0.77, 8.83], [-8.3, 6.71, 11.25], [-8.3, 4.18, 11.15], [-10.37, 3.38, 12.37], [-10.37, 0.84, 12.37], [-10.37, 0.0, 14.77], [-10.37, 4.22, 14.77], [-12.45, 3.38, 15.97], [-12.45, 0.84, 15.97], [-8.3, 0.0, 18.36], [-8.3, 4.22, 18.36], [-10.37, 3.38, 19.56], [-10.37, 0.84, 19.56], [-10.37, 0.0, 21.95], [-10.37, 4.22, 21.95], [-12.44, 3.42, 23.17], [-12.45, 0.89, 23.03], [-8.44, 6.74, 25.54], [-8.24, 4.17, 25.63], [-10.34, 3.14, 26.55], [-10.53, 0.69, 26.67], [-6.22, 6.3, 8.19], [-6.22, 4.02, 7.44], [-8.3, 3.36, 8.68], [-8.3, 0.77, 8.83], [-4.15, 6.71, 11.25], [-4.15, 4.18, 11.15], [-6.22, 3.38, 12.37], [-6.22, 0.84, 12.37], [-6.22, 0.0, 14.77], [-6.22, 4.22, 14.77], [-8.3, 3.38, 15.97], [-8.3, 0.84, 15.97], [-4.15, 0.0, 18.36], [-4.15, 4.22, 18.36], [-6.22, 3.38, 19.56], [-6.22, 0.84, 19.56], [-6.22, 0.0, 21.95], [-6.22, 4.22, 21.95], [-8.29, 3.39, 23.19], [-8.3, 0.83, 23.14], [-4.15, 0.04, 25.69], [-4.09, 4.25, 25.45], [-6.06, 3.18, 26.49], [-6.34, 0.72, 26.71], [-2.07, 6.3, 8.19], [-2.07, 4.02, 7.44], [-4.15, 3.36, 8.68], [-4.15, 0.77, 8.83], [-16.6, 6.71, 11.25], [-16.6, 4.18, 11.15], [-2.07, 3.38, 12.37], [-2.07, 0.84, 12.37], [-2.07, 0.0, 14.77], [-2.07, 4.22, 14.77], [-4.15, 3.38, 15.97], [-4.15, 0.84, 15.97], [-0.0, 0.0, 18.36], [-0.0, 4.22, 18.36], [-2.07, 3.38, 19.56], [-2.07, 0.84, 19.56], [-2.07, 0.0, 21.95], [-2.07, 4.22, 21.95], [-4.15, 3.33, 23.08], [-4.15, 0.8, 23.21], [-16.49, 0.03, 25.5], [-0.05, 4.23, 25.54], [-2.11, 3.17, 26.52], [-1.95, 0.71, 26.76], [-14.52, 6.3, 8.19], [-14.52, 4.02, 7.44], [-16.6, 3.36, 8.68], [-16.6, 0.77, 8.83], [-12.45, 6.71, 11.25], [-12.45, 4.18, 11.15], [-14.52, 3.38, 12.37], [-14.52, 0.84, 12.37], [-14.52, 0.0, 14.77], [-14.52, 4.22, 14.77], [-16.6, 3.38, 15.97], [-16.6, 0.84, 15.97], [-12.45, 0.0, 18.36], [-12.45, 4.22, 18.36], [-14.52, 3.38, 19.56], [-14.52, 0.84, 19.56], [-14.52, 0.0, 21.95], [-14.52, 4.22, 21.95], [-0.01, 3.39, 23.13], [-16.6, 0.85, 23.11], [-12.51, 0.01, 25.37], [-12.44, 4.21, 25.6], [-14.58, 3.11, 26.28], [-14.45, 0.74, 26.72], [-16.23, 6.28, 46.32], [-14.72, 1.21, 45.99], [-0.83, 6.28, 46.08], [-13.11, 6.28, 45.8], [-14.79, 4.59, 43.63], [-13.19, 6.28, 43.36], [-15.96, 1.21, 43.27], [-0.54, 1.21, 42.91], [-13.45, 6.24, 41.02], [-0.75, 1.24, 40.54], [-14.58, 6.32, 40.54], [-15.71, 6.4, 40.07], [-1.14, 4.55, 38.23], [-16.11, 6.31, 37.76], [-13.34, 1.25, 37.75], [-14.47, 1.33, 37.28], [-16.5, 6.24, 35.44], [-14.86, 1.24, 34.96], [-1.03, 6.32, 34.96], [-13.23, 6.4, 34.49], [-15.08, 4.63, 32.59], [-13.45, 6.36, 32.16], [-16.27, 1.33, 32.12], [-0.82, 1.37, 31.68], [-13.55, 6.3, 29.79], [-0.91, 1.16, 29.21], [-14.76, 6.25, 29.52], [-15.96, 6.22, 29.31], [-10.7, 6.28, 46.32], [-9.19, 1.21, 45.99], [-11.89, 6.28, 46.08], [-7.58, 6.28, 45.8], [-9.26, 4.59, 43.63], [-7.65, 6.28, 43.36], [-10.43, 1.21, 43.27], [-11.6, 1.21, 42.91], [-7.91, 6.24, 41.02], [-11.82, 1.24, 40.54], [-9.05, 6.32, 40.54], [-10.18, 6.4, 40.07], [-12.2, 4.55, 38.23], [-10.57, 6.31, 37.76], [-7.81, 1.25, 37.75], [-8.94, 1.33, 37.28], [-10.96, 6.24, 35.44], [-9.33, 1.24, 34.96], [-12.1, 6.32, 34.96], [-7.7, 6.4, 34.49], [-9.53, 4.65, 32.61], [-7.92, 6.37, 32.19], [-10.71, 1.29, 32.19], [-11.87, 1.31, 31.78], [-8.02, 6.33, 29.82], [-11.96, 1.2, 29.29], [-9.26, 6.29, 29.66], [-10.46, 6.26, 29.58], [-5.17, 6.28, 46.32], [-3.66, 1.21, 45.99], [-6.36, 6.28, 46.08], [-2.04, 6.28, 45.8], [-3.73, 4.59, 43.63], [-2.12, 6.28, 43.36], [-4.9, 1.21, 43.27], [-6.07, 1.21, 42.91], [-2.38, 6.24, 41.02], [-6.28, 1.24, 40.54], [-3.52, 6.32, 40.54], [-4.65, 6.4, 40.07], [-6.67, 4.55, 38.23], [-5.04, 6.31, 37.76], [-2.27, 1.25, 37.75], [-3.41, 1.33, 37.28], [-5.43, 6.24, 35.44], [-3.8, 1.24, 34.96], [-6.56, 6.32, 34.96], [-2.16, 6.4, 34.49], [-3.97, 4.63, 32.59], [-2.36, 6.36, 32.18], [-5.16, 1.32, 32.15], [-6.32, 1.34, 31.74], [-2.46, 6.33, 29.89], [-6.46, 1.24, 29.33], [-3.67, 6.32, 29.62], [-4.86, 6.32, 29.4], [-16.23, 2.9, 46.32], [-14.72, 4.59, 45.99], [-0.83, 2.9, 46.08], [-13.11, 2.9, 45.8], [-14.79, 1.21, 43.63], [-13.19, 2.9, 43.36], [-15.96, 4.59, 43.27], [-0.54, 4.59, 42.91], [-13.45, 2.86, 41.02], [-0.75, 4.62, 40.54], [-14.58, 2.94, 40.54], [-15.71, 3.02, 40.07], [-1.14, 1.17, 38.23], [-16.11, 2.93, 37.76], [-13.34, 4.63, 37.75], [-14.47, 4.71, 37.28], [-16.5, 2.86, 35.44], [-14.86, 4.62, 34.96], [-1.03, 2.94, 34.96], [-13.23, 3.02, 34.49], [-15.13, 1.27, 32.57], [-13.49, 2.92, 32.15], [-16.24, 4.61, 32.22], [-0.82, 4.59, 31.86], [-13.61, 2.89, 29.66], [-0.9, 4.61, 29.52], [-14.82, 2.89, 29.36], [-16.0, 2.91, 29.07], [-10.7, 2.9, 46.32], [-9.19, 4.59, 45.99], [-11.89, 2.9, 46.08], [-7.58, 2.9, 45.8], [-9.26, 1.21, 43.63], [-7.65, 2.9, 43.36], [-10.43, 4.59, 43.27], [-11.6, 4.59, 42.91], [-7.91, 2.86, 41.02], [-11.82, 4.62, 40.54], [-9.05, 2.94, 40.54], [-10.18, 3.02, 40.07], [-12.2, 1.17, 38.23], [-10.57, 2.93, 37.76], [-7.81, 4.63, 37.75], [-8.94, 4.71, 37.28], [-10.96, 2.86, 35.44], [-9.33, 4.62, 34.96], [-12.1, 2.94, 34.96], [-7.7, 3.02, 34.49], [-9.55, 1.28, 32.6], [-7.97, 2.95, 32.16], [-10.71, 4.63, 32.27], [-11.89, 4.61, 31.93], [-8.14, 2.98, 29.72], [-12.02, 4.61, 29.58], [-9.3, 3.03, 29.33], [-10.48, 3.06, 28.94], [-5.17, 2.9, 46.32], [-3.66, 4.59, 45.99], [-6.36, 2.9, 46.08], [-2.04, 2.9, 45.8], [-3.73, 1.21, 43.63], [-2.12, 2.9, 43.36], [-4.9, 4.59, 43.27], [-6.07, 4.59, 42.91], [-2.38, 2.86, 41.02], [-6.28, 4.62, 40.54], [-3.52, 2.94, 40.54], [-4.65, 3.02, 40.07], [-6.67, 1.17, 38.23], [-5.04, 2.93, 37.76], [-2.27, 4.63, 37.75], [-3.41, 4.71, 37.28], [-5.43, 2.86, 35.44], [-3.8, 4.62, 34.96], [-6.56, 2.94, 34.96], [-2.16, 3.02, 34.49], [-4.01, 1.3, 32.57], [-2.4, 2.94, 32.23], [-5.15, 4.63, 32.24], [-6.33, 4.64, 31.91], [-2.64, 3.21, 28.92], [-6.47, 4.72, 29.58], [-3.87, 3.18, 28.87], [-5.1, 3.11, 28.78]], "relaxed_positions_A": [[-10.37, 6.3, 8.19], [-10.37, 4.02, 7.44], [-12.45, 3.36, 8.68], [-12.45, 0.77, 8.83], [-8.3, 6.71, 11.25], [-8.3, 4.18, 11.15], [-10.37, 3.38, 12.37], [-10.37, 0.84, 12.37], [-10.37, 0.0, 14.77], [-10.37, 4.22, 14.77], [-12.45, 3.38, 15.97], [-12.45, 0.84, 15.97], [-8.3, 0.0, 18.36], [-8.3, 4.22, 18.36], [-10.37, 3.38, 19.56], [-10.37, 0.84, 19.56], [-10.37, 0.0, 21.95], [-10.37, 4.22, 21.95], [-12.44, 3.42, 23.17], [-12.45, 0.89, 23.03], [-8.44, 6.74, 25.54], [-8.25, 4.18, 25.64], [-10.36, 3.14, 26.55], [-10.52, 0.68, 26.69], [-6.22, 6.3, 8.19], [-6.22, 4.02, 7.44], [-8.3, 3.36, 8.68], [-8.3, 0.77, 8.83], [-4.15, 6.71, 11.25], [-4.15, 4.18, 11.15], [-6.22, 3.38, 12.37], [-6.22, 0.84, 12.37], [-6.22, 0.0, 14.77], [-6.22, 4.22, 14.77], [-8.3, 3.38, 15.97], [-8.3, 0.84, 15.97], [-4.15, 0.0, 18.36], [-4.15, 4.22, 18.36], [-6.22, 3.38, 19.56], [-6.22, 0.84, 19.56], [-6.22, 0.0, 21.95], [-6.22, 4.22, 21.95], [-8.3, 3.39, 23.19], [-8.3, 0.84, 23.14], [-4.14, 0.03, 25.68], [-4.09, 4.25, 25.46], [-6.07, 3.18, 26.49], [-6.34, 0.73, 26.71], [-2.07, 6.3, 8.19], [-2.07, 4.02, 7.44], [-4.15, 3.36, 8.68], [-4.15, 0.77, 8.83], [-16.6, 6.71, 11.25], [-16.6, 4.18, 11.15], [-2.07, 3.38, 12.37], [-2.07, 0.84, 12.37], [-2.07, 0.0, 14.77], [-2.07, 4.22, 14.77], [-4.15, 3.38, 15.97], [-4.15, 0.84, 15.97], [0.0, 0.0, 18.36], [0.0, 4.22, 18.36], [-2.07, 3.38, 19.56], [-2.07, 0.84, 19.56], [-2.07, 0.0, 21.95], [-2.07, 4.22, 21.95], [-4.15, 3.33, 23.08], [-4.15, 0.8, 23.21], [-16.49, 0.03, 25.51], [-0.05, 4.24, 25.54], [-2.1, 3.17, 26.52], [-1.95, 0.7, 26.77], [-14.52, 6.3, 8.19], [-14.52, 4.02, 7.44], [-16.6, 3.36, 8.68], [-16.6, 0.77, 8.83], [-12.45, 6.71, 11.25], [-12.45, 4.18, 11.15], [-14.52, 3.38, 12.37], [-14.52, 0.84, 12.37], [-14.52, 0.0, 14.77], [-14.52, 4.22, 14.77], [-16.6, 3.38, 15.97], [-16.6, 0.84, 15.97], [-12.45, 0.0, 18.36], [-12.45, 4.22, 18.36], [-14.52, 3.38, 19.56], [-14.52, 0.84, 19.56], [-14.52, 0.0, 21.95], [-14.52, 4.22, 21.95], [-0.01, 3.39, 23.13], [-16.6, 0.85, 23.11], [-12.5, 0.0, 25.37], [-12.46, 4.21, 25.61], [-14.6, 3.11, 26.33], [-14.44, 0.73, 26.72], [-16.24, 6.27, 46.31], [-14.73, 1.2, 45.98], [-0.84, 6.27, 46.07], [-13.11, 6.27, 45.79], [-14.8, 4.57, 43.62], [-13.19, 6.27, 43.34], [-15.97, 1.2, 43.26], [-0.55, 1.2, 42.9], [-13.45, 6.22, 41.01], [-0.76, 1.23, 40.53], [-14.59, 6.3, 40.53], [-15.72, 6.39, 40.06], [-1.15, 4.53, 38.22], [-16.11, 6.3, 37.74], [-13.34, 1.23, 37.74], [-14.48, 1.32, 37.27], [-16.5, 6.22, 35.43], [-14.87, 1.23, 34.95], [-1.04, 6.3, 34.95], [-13.23, 6.39, 34.48], [-15.07, 4.64, 32.59], [-13.45, 6.36, 32.16], [-16.27, 1.33, 32.12], [-0.81, 1.38, 31.66], [-13.54, 6.29, 29.8], [-0.9, 1.17, 29.22], [-14.76, 6.25, 29.53], [-15.95, 6.23, 29.31], [-10.71, 6.27, 46.31], [-9.2, 1.2, 45.98], [-11.9, 6.27, 46.07], [-7.58, 6.27, 45.79], [-9.27, 4.57, 43.62], [-7.66, 6.27, 43.34], [-10.44, 1.2, 43.26], [-11.61, 1.2, 42.9], [-7.92, 6.22, 41.01], [-11.82, 1.23, 40.53], [-9.05, 6.3, 40.53], [-10.19, 6.39, 40.06], [-12.21, 4.53, 38.22], [-10.58, 6.3, 37.74], [-7.81, 1.23, 37.74], [-8.94, 1.32, 37.27], [-10.97, 6.22, 35.43], [-9.34, 1.23, 34.95], [-12.1, 6.3, 34.95], [-7.7, 6.39, 34.48], [-9.53, 4.65, 32.6], [-7.91, 6.37, 32.18], [-10.71, 1.29, 32.17], [-11.86, 1.31, 31.75], [-8.01, 6.32, 29.82], [-11.97, 1.2, 29.29], [-9.25, 6.28, 29.66], [-10.45, 6.26, 29.59], [-5.18, 6.27, 46.31], [-3.66, 1.2, 45.98], [-6.37, 6.27, 46.07], [-2.05, 6.27, 45.79], [-3.73, 4.57, 43.62], [-2.13, 6.27, 43.34], [-4.9, 1.2, 43.26], [-6.08, 1.2, 42.9], [-2.39, 6.22, 41.01], [-6.29, 1.23, 40.53], [-3.52, 6.3, 40.53], [-4.65, 6.39, 40.06], [-6.68, 4.53, 38.22], [-5.05, 6.3, 37.74], [-2.28, 1.23, 37.74], [-3.41, 1.32, 37.27], [-5.44, 6.22, 35.43], [-3.81, 1.23, 34.95], [-6.57, 6.3, 34.95], [-2.17, 6.39, 34.48], [-3.96, 4.62, 32.58], [-2.36, 6.37, 32.18], [-5.16, 1.32, 32.14], [-6.31, 1.34, 31.72], [-2.45, 6.34, 29.9], [-6.46, 1.23, 29.32], [-3.66, 6.32, 29.61], [-4.84, 6.31, 29.38], [-16.24, 2.89, 46.31], [-14.73, 4.58, 45.98], [-0.84, 2.89, 46.07], [-13.11, 2.89, 45.79], [-14.8, 1.19, 43.62], [-13.19, 2.89, 43.34], [-15.97, 4.58, 43.26], [-0.55, 4.58, 42.9], [-13.45, 2.84, 41.01], [-0.76, 4.61, 40.53], [-14.59, 2.92, 40.53], [-15.72, 3.01, 40.06], [-1.15, 1.15, 38.22], [-16.11, 2.92, 37.74], [-13.34, 4.61, 37.74], [-14.48, 4.7, 37.27], [-16.5, 2.84, 35.43], [-14.87, 4.61, 34.95], [-1.04, 2.92, 34.95], [-13.23, 3.01, 34.48], [-15.13, 1.26, 32.57], [-13.49, 2.92, 32.14], [-16.24, 4.6, 32.22], [-0.82, 4.58, 31.84], [-13.63, 2.9, 29.69], [-0.9, 4.63, 29.52], [-14.82, 2.91, 29.36], [-16.0, 2.93, 29.02], [-10.71, 2.89, 46.31], [-9.2, 4.58, 45.98], [-11.9, 2.89, 46.07], [-7.58, 2.89, 45.79], [-9.27, 1.19, 43.62], [-7.66, 2.89, 43.34], [-10.44, 4.58, 43.26], [-11.61, 4.58, 42.9], [-7.92, 2.84, 41.01], [-11.82, 4.61, 40.53], [-9.05, 2.92, 40.53], [-10.19, 3.01, 40.06], [-12.21, 1.15, 38.22], [-10.58, 2.92, 37.74], [-7.81, 4.61, 37.74], [-8.94, 4.7, 37.27], [-10.97, 2.84, 35.43], [-9.34, 4.61, 34.95], [-12.1, 2.92, 34.95], [-7.7, 3.01, 34.48], [-9.55, 1.27, 32.6], [-7.97, 2.95, 32.15], [-10.71, 4.63, 32.26], [-11.89, 4.6, 31.92], [-8.15, 2.97, 29.73], [-12.02, 4.62, 29.58], [-9.31, 3.03, 29.34], [-10.48, 3.07, 28.92], [-5.18, 2.89, 46.31], [-3.66, 4.58, 45.98], [-6.37, 2.89, 46.07], [-2.05, 2.89, 45.79], [-3.73, 1.19, 43.62], [-2.13, 2.89, 43.34], [-4.9, 4.58, 43.26], [-6.08, 4.58, 42.9], [-2.39, 2.84, 41.01], [-6.29, 4.61, 40.53], [-3.52, 2.92, 40.53], [-4.65, 3.01, 40.06], [-6.68, 1.15, 38.22], [-5.05, 2.92, 37.74], [-2.28, 4.61, 37.74], [-3.41, 4.7, 37.27], [-5.44, 2.84, 35.43], [-3.81, 4.61, 34.95], [-6.57, 2.92, 34.95], [-2.17, 3.01, 34.48], [-4.0, 1.3, 32.57], [-2.4, 2.94, 32.22], [-5.15, 4.62, 32.23], [-6.32, 4.63, 31.89], [-2.64, 3.22, 28.91], [-6.47, 4.71, 29.58], [-3.86, 3.19, 28.88], [-5.1, 3.11, 28.8]], "largest_force_eV_per_A": 0.029}, "run_times": ["structure search with the learned potential PET-MAD and D3 (264 atoms): 611 s on 16 vCPUs (Intel Xeon).", "r²SCAN+rVV10 potentials and edges of a bulk crystal in our DFT code, 2 runs (4 atoms): 4 to 5 s each on 16 vCPUs (AMD EPYC, Intel Xeon).", "HSE06 band edges of a bulk crystal in our DFT code, 2 runs (4 atoms): 6 to 23 s each on 16 vCPUs (AMD EPYC, Intel Xeon).", "r²SCAN+rVV10 relaxation of a slab in our DFT code (264 atoms): 750 s on 60 vCPUs (AMD EPYC).", "r²SCAN+rVV10 single point of a slab in our DFT code (264 atoms): 171 s on 60 vCPUs (AMD EPYC).", "r²SCAN+rVV10 relaxation of a slab in our DFT code, 2 runs (96 to 168 atoms): 168 to 305 s each on 16 vCPUs (AMD EPYC).", "r²SCAN+rVV10 single point of a slab in our DFT code, 2 runs (96 to 168 atoms): 106 to 143 s each on 16 vCPUs (AMD EPYC)."]}